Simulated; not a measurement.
{"material": "P4₂/mnm SnO₂(101) on Immm Li₂PdO₂(001)", "family": "junctions of semiconductors and insulators", "design": {"substrate": "Li2PdO2", "film": "SnO2", "fit": 1}, "method": "One abrupt interface between two stoichiometric slabs in vacuum, at 0 K, with the film strained to the substrate. Indices are on the axes of each space group's standard setting. Each crystal was relaxed beforehand in r²SCAN+rVV10 in VASP. The learned potential PET-MAD ranked its faces and endings, and with D3 chose the arrangement, and but for magnetic metals and some other magnets set the film's thinning and inner displacements and each slab's far face, which DFT holds as they are. r²SCAN+rVV10 in our DFT code (PAW, 480 eV, dipole correction) relaxed up to 6 Å on each side of the interface, and the same atoms of each slab alone, for up to three pairs of endings. The values are those of the pair with the highest work of separation less the cost of its two cuts, which is the potential's less what the bare slabs gain in DFT. Band edges are those of the unstrained bulk crystals in HSE06, plus any spin–orbit shift from r²SCAN in VASP, lined up by the atoms' potentials in each slab's middle, and followed to the interface along any field there.", "check_against_measurements": {"summary": "The valence offsets were compared with published measurements on 103 pairs, whatever face was measured, and the conduction offsets on 40, many of them derived from measured gaps. They were 0.91 and 0.93 eV off (root mean square). Half of the valence offsets were within 0.38 eV, but 19 missed by over 1 eV, and the worst by 3.9 eV. Sorted afterwards, those with a face that is said to be made neutral by a partly filled plane, or with a warning of a field, did no better than predicting no change, and those with a gap of over 6 eV were about 1.2 eV off. The work and the dipole are unchecked. About a fifth of the library was added after this comparison: most of its magnets, ordered alloys and semimetals, every crystal of over 24 atoms, and those with Pr, Nd or a noble gas.", "properties": {"valence offset": {"bar": "missed, with a mean error in a change of 0.92 eV, against a bar of 0.35 and 1.76 for predicting no change", "least_change_taken_as_resolved": "0.95 eV"}, "conduction offset": {"bar": "missed, with a mean error in a change of 0.70 eV, against a bar of 0.35 and 1.42 for predicting no change", "least_change_taken_as_resolved": "0.95 eV"}}}, "known_limit": "Our DFT code often warns that a k-mesh, which is shifted off Γ, lacks the crystal's symmetry. For 107 bulk crystals with that warning, the HSE06 gaps were within 0.1 eV of VASP's. Its effect on the slabs is untested.", "warnings": ["Nothing tests how far the two crystals would react in time, or whether this interface could be grown. Other faces, endings or oxygen contents can give very different values."], "substrate": {"formula": "Li2PdO2", "space_group": "Immm", "lattice_lengths_A": [2.988, 3.732, 9.159], "face": "(001)", "cells_in_the_ending": 1, "outer_planes_before_relaxing": "Li, O at 0.4 Å, Pd at 1.8 Å", "on_the_relaxed_bare_face": "each element's outermost atom lies at a depth of 0.0 Å for Li, 0.2 Å for O and 1.5 Å for Pd", "hse06_gap_eV": 3.25, "r2scan_rvv10_gap_without_spin_orbit_coupling_eV": 1.61, "spin_orbit_coupling_included": true, "bare_ionisation_energy_eV": 5.12, "bare_electron_affinity_eV": 1.87}, "film": {"formula": "SnO2", "space_group": "P4_2/mnm", "lattice_lengths_A": [4.752, 4.752, 3.205], "face": "(101)", "cells_in_the_ending": 1, "outer_planes_before_relaxing": "O₂, Sn₂ at 0.8 Å, O₂ at 1.6 Å, O₂ at 2.7 Å", "on_the_relaxed_bare_face": "each element's outermost atom lies at a depth of 0.0 Å for O and 0.9 Å for Sn", "note": "The lattice lengths are the unstrained crystal's, and the bare levels the strained film's.", "hse06_gap_eV": 2.85, "r2scan_rvv10_gap_without_spin_orbit_coupling_eV": 1.75, "spin_orbit_coupling_included": true, "bare_ionisation_energy_eV": 8.67, "bare_electron_affinity_eV": 5.81}, "fit": "2 cells of SnO₂(101) on 5 of Li₂PdO₂(001), with [010] along [110], in 55.8 Å² and 209 atoms; the film is strained by +2.3% and +0.1% in the plane and −0.8% along its normal", "values": {"valence_offset_eV": -1.2, "conduction_offset_eV": -1.59, "work_of_separation_J_per_m2": 1.38, "shortest_distance_across_A": 1.81, "interface_dipole_eV": 2.35, "alignment": "staggered (type II), with the lower conduction edge in SnO₂ and the higher valence edge in Li₂PdO₂"}, "standard_errors": {}, "definitions": {"valence_offset_eV": "The film's valence edge less the substrate's.", "conduction_offset_eV": "The film's conduction edge less the substrate's.", "work_of_separation_J_per_m2": "The energy to part the interface into two relaxed slabs, with the film still strained.", "shortest_distance_across_A": "The shortest distance between an atom of the substrate and one of the film.", "interface_dipole_eV": "How far joining raises the film's levels against the substrate's, from where a common vacuum level puts them."}, "search": ["the learned potential PET-MAD, with D3's dispersion, relaxed 32 placings, and has a work of separation of 1.49 J/m² for this one", "Li₂PdO₂ ends, before relaxing and in one cell of its face, in Li, O at 0.4 Å, Pd at 1.8 Å", "SnO₂ ends, before relaxing and in one cell of its face, in O₂, Sn₂ at 0.8 Å, O₂ at 1.6 Å, O₂ at 2.7 Å"], "other_endings": [], "bonding": "shortest distance across 1.81 Å (O–Li, the film's atom first); contacts within 1.17 times their covalent radii and 0.7 Å of both atoms' shortest: O–Li 10.8 per nm² at 1.81–2.11 Å, Sn–O 3.6 per nm² at 2.19–2.20 Å", "structure": {"cell_A": [[2.988, 3.732, 0.0], [-8.965, 7.464, 0.0], [0.0, 0.0, 53.76]], "symbols": "Li O Pd O Li Li O Pd O Li Li O Pd O Li Li O Pd O Li Li O Pd O Li Li O Pd O Li Li O Pd O Li Li O Pd O Li Li O Pd O Li Li O Pd O Li Li O Pd O Li Li O Pd O Li Li O Pd O Li Li O Pd O Li Li O Pd O Li Li O Pd O Li Li O Pd O Li Li O Pd O Li Li O Pd O Li Li O Pd O Li Li O Pd O Li Li O Pd O Li Li O Pd O Li Li O Pd O Li Li O Pd O Li O O Sn Sn O O O O Sn Sn O O O O Sn Sn O O O O Sn Sn O O O O Sn Sn O O O O Sn Sn O O O O Sn Sn O O O O Sn Sn O O O O Sn Sn O O O O Sn Sn O O O O Sn Sn O O O O Sn Sn O O O O Sn Sn O O O O Sn Sn O O", "substrate_atoms": 125, "positions_from_the_learned_potential_A": [[-4.49, 9.32, 6.77], [-4.48, 7.46, 6.9], [-5.98, 7.46, 8.25], [-7.47, 7.46, 9.65], [-4.48, 9.33, 10.12], [-5.97, 7.46, 11.0], [-5.98, 9.33, 11.46], [-4.48, 9.33, 12.84], [-5.98, 9.33, 14.23], [-8.97, 7.46, 14.67], [-4.48, 9.33, 15.59], [-4.48, 7.46, 16.03], [-5.98, 7.46, 17.42], [-7.47, 7.46, 18.81], [-4.48, 9.33, 19.25], [-2.99, 7.46, 20.17], [-5.98, 5.6, 20.61], [-4.48, 9.33, 22.0], [-5.96, 9.3, 23.37], [-5.97, 11.18, 23.77], [-4.48, 9.35, 24.76], [-4.42, 7.54, 25.35], [-6.01, 7.58, 26.66], [-7.64, 7.41, 27.8], [-6.94, 5.89, 28.66], [-1.5, 5.59, 6.77], [-1.5, 3.72, 6.9], [-2.99, 3.73, 8.25], [-1.5, 7.46, 9.65], [-1.5, 5.59, 10.12], [-2.99, 3.73, 11.0], [-2.99, 5.59, 11.46], [-1.49, 5.6, 12.84], [-2.99, 5.6, 14.23], [-2.99, 7.46, 14.67], [-1.49, 5.6, 15.59], [-1.49, 3.73, 16.03], [-2.99, 3.73, 17.42], [-4.48, 3.73, 18.81], [-1.49, 5.6, 19.25], [-0.0, 3.73, 20.17], [-0.0, 5.6, 20.61], [-1.49, 5.6, 22.0], [-3.0, 5.62, 23.4], [-2.99, 7.47, 23.94], [-1.5, 5.58, 24.74], [-1.59, 3.72, 25.11], [-2.97, 3.64, 26.61], [-1.44, 7.25, 28.13], [-1.76, 5.37, 28.2], [-4.49, 5.59, 6.77], [-1.5, 7.46, 6.9], [-2.99, 7.46, 8.25], [-4.48, 7.46, 9.65], [-4.48, 5.59, 10.12], [-2.99, 7.46, 11.0], [-5.98, 5.59, 11.46], [-4.48, 5.6, 12.84], [-5.98, 5.6, 14.23], [-5.98, 7.46, 14.67], [-4.48, 5.6, 15.59], [-4.48, 3.73, 16.03], [-2.99, 7.46, 17.42], [-4.48, 7.46, 18.81], [-4.48, 5.6, 19.25], [-2.99, 3.73, 20.17], [-2.99, 5.6, 20.61], [-4.48, 5.6, 22.0], [-5.96, 5.59, 23.4], [-5.96, 7.46, 23.86], [-4.48, 5.62, 24.8], [-1.57, 7.43, 25.33], [-2.99, 7.52, 26.79], [-4.52, 7.8, 28.16], [-4.44, 5.72, 28.0], [1.49, 1.86, 6.77], [-7.47, 7.46, 6.9], [-5.98, 11.19, 8.25], [1.49, 3.73, 9.65], [-7.47, 9.33, 10.12], [-5.97, 11.19, 11.0], [0.0, 1.86, 11.46], [-7.47, 9.33, 12.84], [0.0, 1.87, 14.23], [0.0, 3.73, 14.67], [1.49, 1.87, 15.59], [-7.47, 7.46, 16.03], [-8.97, 7.46, 17.42], [1.49, 3.73, 18.81], [-7.47, 9.33, 19.25], [-5.98, 7.46, 20.17], [-5.98, 9.33, 20.61], [-7.47, 9.33, 22.0], [0.0, 1.86, 23.35], [0.02, 3.73, 23.75], [-7.47, 9.32, 24.71], [-7.37, 7.46, 25.15], [-6.0, 11.12, 26.42], [1.49, 3.63, 27.76], [1.41, 1.85, 28.46], [-1.5, 1.86, 6.77], [1.49, 3.72, 6.9], [-0.0, 3.73, 8.25], [-1.5, 3.73, 9.65], [-1.5, 1.86, 10.12], [0.0, 3.73, 11.0], [0.0, 5.59, 11.46], [-1.49, 1.87, 12.84], [0.0, 5.6, 14.23], [-2.99, 3.73, 14.67], [-1.49, 1.87, 15.59], [1.49, 3.73, 16.03], [0.0, 3.73, 17.42], [-1.49, 3.73, 18.81], [-1.49, 1.87, 19.25], [-0.0, 0.0, 20.17], [-0.0, 1.87, 20.61], [-1.49, 1.87, 22.0], [-0.02, 5.62, 23.37], [-3.0, 3.75, 23.83], [-1.49, 1.85, 24.69], [1.5, 3.72, 24.98], [0.03, 3.67, 26.39], [-1.36, 3.61, 27.75], [-1.39, 1.75, 28.1], [-1.1, 6.26, 46.96], [-3.7, 7.7, 46.99], [-0.93, 4.43, 46.11], [-4.9, 4.12, 46.11], [-5.52, 6.12, 45.42], [-2.96, 4.68, 45.42], [-2.55, 7.43, 44.23], [-0.62, 5.17, 44.25], [-2.51, 5.48, 43.52], [-6.21, 5.54, 43.53], [-2.43, 3.58, 42.72], [-4.36, 5.85, 42.71], [-3.93, 8.61, 41.69], [-2.0, 6.34, 41.7], [-3.87, 6.68, 40.89], [-3.13, 2.95, 40.89], [-3.82, 4.74, 40.09], [-1.26, 3.28, 40.08], [-0.85, 6.04, 39.05], [-3.4, 7.51, 39.06], [-0.79, 4.11, 38.25], [-4.53, 4.11, 38.25], [-5.22, 5.91, 37.45], [-2.67, 4.44, 37.44], [-2.25, 7.21, 36.42], [-0.32, 4.94, 36.43], [-2.19, 5.28, 35.62], [-5.93, 5.28, 35.62], [-2.14, 3.35, 34.82], [-4.07, 5.61, 34.81], [-3.58, 8.37, 33.75], [-1.72, 6.03, 33.74], [-3.59, 6.44, 32.98], [-2.86, 2.73, 32.98], [-3.67, 4.48, 32.23], [-5.44, 6.89, 32.23], [-0.37, 5.87, 30.98], [-3.13, 7.16, 31.04], [-5.05, 7.57, 30.34], [-4.26, 3.98, 30.31], [-5.21, 5.66, 29.63], [-2.4, 4.59, 29.78], [-5.59, 9.99, 46.96], [0.78, 3.97, 46.99], [-5.41, 8.17, 46.11], [-0.41, 0.39, 46.11], [-1.04, 2.39, 45.42], [-7.44, 8.41, 45.42], [1.93, 3.7, 44.23], [-5.1, 8.9, 44.25], [-7.0, 9.22, 43.52], [-1.73, 1.81, 43.53], [-6.92, 7.32, 42.72], [0.12, 2.11, 42.71], [0.55, 4.88, 41.69], [-6.48, 10.07, 41.7], [0.61, 2.95, 40.89], [-7.61, 6.68, 40.89], [0.67, 1.01, 40.09], [-5.75, 7.01, 40.08], [-5.33, 9.78, 39.05], [1.08, 3.78, 39.06], [-5.27, 7.84, 38.25], [-0.04, 0.38, 38.25], [-0.74, 2.18, 37.45], [-7.15, 8.18, 37.44], [2.23, 3.48, 36.42], [-4.8, 8.68, 36.43], [-6.68, 9.01, 35.62], [-1.45, 1.55, 35.62], [-6.62, 7.08, 34.82], [0.42, 1.88, 34.81], [0.86, 4.66, 33.76], [-6.18, 9.79, 33.76], [0.92, 2.75, 33.02], [-7.29, 6.43, 32.99], [-8.12, 8.25, 32.37], [-0.97, 3.1, 32.26], [-4.86, 9.63, 31.01], [1.36, 3.54, 31.1], [-0.66, 3.84, 30.42], [-8.68, 7.78, 30.52], [-0.36, 1.98, 29.59], [-6.83, 8.29, 29.88]], "relaxed_positions_A": [[-4.49, 9.32, 6.77], [-4.48, 7.46, 6.9], [-5.98, 7.46, 8.25], [-7.47, 7.46, 9.65], [-4.48, 9.33, 10.12], [-5.97, 7.46, 11.0], [-5.98, 9.33, 11.46], [-4.48, 9.33, 12.84], [-5.98, 9.33, 14.23], [-8.97, 7.46, 14.67], [-4.48, 9.33, 15.59], [-4.48, 7.46, 16.03], [-5.98, 7.46, 17.42], [-7.47, 7.46, 18.81], [-4.48, 9.33, 19.25], [-2.99, 7.46, 20.17], [-5.98, 5.6, 20.61], [-4.48, 9.33, 22.0], [-5.96, 9.3, 23.38], [-5.99, 11.18, 23.78], [-4.49, 9.34, 24.77], [-4.43, 7.53, 25.39], [-6.02, 7.56, 26.7], [-7.68, 7.39, 27.85], [-6.95, 5.87, 28.66], [-1.5, 5.59, 6.77], [-1.5, 3.72, 6.9], [-2.99, 3.73, 8.25], [-1.5, 7.46, 9.65], [-1.5, 5.59, 10.12], [-2.99, 3.73, 11.0], [-2.99, 5.59, 11.46], [-1.49, 5.6, 12.84], [-2.99, 5.6, 14.23], [-2.99, 7.46, 14.67], [-1.49, 5.6, 15.59], [-1.49, 3.73, 16.03], [-2.99, 3.73, 17.42], [-4.48, 3.73, 18.81], [-1.49, 5.6, 19.25], [0.0, 3.73, 20.17], [0.0, 5.6, 20.61], [-1.49, 5.6, 22.0], [-3.0, 5.62, 23.41], [-2.99, 7.47, 23.93], [-1.49, 5.59, 24.75], [-1.6, 3.73, 25.15], [-2.96, 3.66, 26.65], [-1.43, 7.28, 28.15], [-1.75, 5.4, 28.22], [-4.49, 5.59, 6.77], [-1.5, 7.46, 6.9], [-2.99, 7.46, 8.25], [-4.48, 7.46, 9.65], [-4.48, 5.59, 10.12], [-2.99, 7.46, 11.0], [-5.98, 5.59, 11.46], [-4.48, 5.6, 12.84], [-5.98, 5.6, 14.23], [-5.98, 7.46, 14.67], [-4.48, 5.6, 15.59], [-4.48, 3.73, 16.03], [-2.99, 7.46, 17.42], [-4.48, 7.46, 18.81], [-4.48, 5.6, 19.25], [-2.99, 3.73, 20.17], [-2.99, 5.6, 20.61], [-4.48, 5.6, 22.0], [-5.96, 5.58, 23.4], [-5.99, 7.45, 23.85], [-4.49, 5.61, 24.8], [-1.57, 7.43, 25.37], [-2.99, 7.52, 26.81], [-4.52, 7.8, 28.18], [-4.45, 5.71, 28.01], [1.49, 1.86, 6.77], [-7.47, 7.46, 6.9], [-5.98, 11.19, 8.25], [1.49, 3.73, 9.65], [-7.47, 9.33, 10.12], [-5.97, 11.19, 11.0], [0.0, 1.86, 11.46], [-7.47, 9.33, 12.84], [0.0, 1.87, 14.23], [0.0, 3.73, 14.67], [1.49, 1.87, 15.59], [-7.47, 7.46, 16.03], [-8.97, 7.46, 17.42], [1.49, 3.73, 18.81], [-7.47, 9.33, 19.25], [-5.98, 7.46, 20.17], [-5.98, 9.33, 20.61], [-7.47, 9.33, 22.0], [0.0, 1.86, 23.36], [0.03, 3.73, 23.76], [-7.48, 9.32, 24.73], [-7.37, 7.44, 25.18], [-6.01, 11.12, 26.44], [1.48, 3.64, 27.79], [1.42, 1.85, 28.43], [-1.5, 1.86, 6.77], [1.49, 3.72, 6.9], [-0.0, 3.73, 8.25], [-1.5, 3.73, 9.65], [-1.5, 1.86, 10.12], [0.0, 3.73, 11.0], [0.0, 5.59, 11.46], [-1.49, 1.87, 12.84], [0.0, 5.6, 14.23], [-2.99, 3.73, 14.67], [-1.49, 1.87, 15.59], [1.49, 3.73, 16.03], [0.0, 3.73, 17.42], [-1.49, 3.73, 18.81], [-1.49, 1.87, 19.25], [0.0, 0.0, 20.17], [0.0, 1.87, 20.61], [-1.49, 1.87, 22.0], [-0.02, 5.62, 23.38], [-2.98, 3.75, 23.82], [-1.48, 1.86, 24.7], [1.5, 3.72, 24.99], [0.03, 3.68, 26.41], [-1.32, 3.65, 27.8], [-1.34, 1.76, 28.05], [-1.1, 6.27, 46.92], [-3.7, 7.71, 46.95], [-0.93, 4.44, 46.07], [-4.9, 4.13, 46.07], [-5.52, 6.13, 45.38], [-2.96, 4.69, 45.38], [-2.55, 7.44, 44.2], [-0.62, 5.18, 44.21], [-2.51, 5.49, 43.48], [-6.21, 5.55, 43.49], [-2.43, 3.59, 42.68], [-4.36, 5.85, 42.67], [-3.93, 8.62, 41.65], [-2.0, 6.35, 41.66], [-3.87, 6.69, 40.85], [-3.13, 2.95, 40.85], [-3.82, 4.75, 40.05], [-1.26, 3.29, 40.04], [-0.85, 6.05, 39.02], [-3.4, 7.52, 39.03], [-0.79, 4.12, 38.21], [-4.53, 4.12, 38.21], [-5.22, 5.92, 37.41], [-2.67, 4.45, 37.4], [-2.25, 7.22, 36.38], [-0.32, 4.95, 36.39], [-2.19, 5.29, 35.58], [-5.93, 5.29, 35.58], [-2.14, 3.35, 34.78], [-4.07, 5.62, 34.77], [-3.59, 8.38, 33.73], [-1.71, 6.04, 33.71], [-3.58, 6.44, 32.94], [-2.85, 2.72, 32.93], [-3.68, 4.48, 32.23], [-5.43, 6.9, 32.22], [-0.37, 5.86, 30.95], [-3.12, 7.17, 31.03], [-5.04, 7.58, 30.31], [-4.26, 3.99, 30.3], [-5.23, 5.66, 29.64], [-2.4, 4.61, 29.8], [-5.59, 10.0, 46.92], [0.78, 3.98, 46.95], [-5.41, 8.17, 46.07], [-0.41, 0.4, 46.07], [-1.04, 2.4, 45.38], [-7.44, 8.42, 45.38], [1.93, 3.71, 44.2], [-5.1, 8.91, 44.21], [-7.0, 9.22, 43.48], [-1.73, 1.81, 43.49], [-6.92, 7.32, 42.68], [0.12, 2.12, 42.67], [0.55, 4.88, 41.65], [-6.48, 10.08, 41.66], [0.61, 2.95, 40.85], [-7.61, 6.68, 40.85], [0.67, 1.02, 40.05], [-5.75, 7.02, 40.04], [-5.33, 9.78, 39.02], [1.08, 3.78, 39.03], [-5.27, 7.85, 38.21], [-0.04, 0.39, 38.21], [-0.74, 2.19, 37.41], [-7.15, 8.18, 37.4], [2.23, 3.49, 36.38], [-4.8, 8.68, 36.39], [-6.68, 9.02, 35.58], [-1.45, 1.55, 35.58], [-6.62, 7.09, 34.78], [0.42, 1.89, 34.77], [0.86, 4.66, 33.74], [-6.17, 9.8, 33.73], [0.92, 2.75, 32.96], [-7.29, 6.44, 32.95], [-8.13, 8.25, 32.32], [-0.97, 3.11, 32.21], [-4.82, 9.64, 30.98], [1.37, 3.55, 31.07], [-0.64, 3.83, 30.35], [-8.66, 7.76, 30.44], [-0.35, 1.97, 29.57], [-6.8, 8.34, 29.9]], "largest_force_eV_per_A": 0.033}, "run_times": ["structure search with the learned potential PET-MAD and D3 (209 atoms): 634 s on 16 vCPUs (AMD EPYC).", "r²SCAN+rVV10 potentials and edges of a bulk crystal in our DFT code, 2 runs (5 to 6 atoms): 6 to 11 s each on 16 vCPUs (Intel Xeon).", "HSE06 band edges of a bulk crystal in our DFT code, 2 runs (5 to 6 atoms): 5 to 6 s each on 16 vCPUs (AMD EPYC).", "r²SCAN+rVV10 relaxation of a slab in our DFT code, 3 runs (84 to 209 atoms): 109 to 1,356 s each on 16 vCPUs (Intel Xeon).", "r²SCAN+rVV10 single point of a slab in our DFT code, 3 runs (84 to 209 atoms): 83 to 412 s each on 16 vCPUs (Intel Xeon)."]}